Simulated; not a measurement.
{"property": "nucleation of a metal on a surface: a small cluster, flat against heaped", "metal": "Sb", "atoms": 5, "substrate": "monolayer MoS₂", "series": ["Sb clusters on monolayer MoS₂, by the number of atoms", "Clusters of 5 atoms on monolayer MoS₂, by the metal", "Clusters of 5 Sb atoms, by the substrate"], "slab": "It's one free-standing layer. Its cell has 48 atoms.", "method": "Plane-wave PAW DFT, with a dipole correction, a 2×2 k-mesh and 0.03 eV of Gaussian smearing, from which the energies are extrapolated to none. r²SCAN+rVV10 (cutoff 450 eV) chose the structures. PBEsol (420 eV) and rev-vdW-DF2 (420 eV) relaxed those again wherever they give a value, with no wider search. Each of these has its own lattice constant. In the DFT code each final energy had a search for lower electronic states with collinear spins, which doesn't try every magnetic order. There is no spin–orbit, zero-point or thermal term, and no vibrations were calculated. The free atom is in each method's lowest state, which needn't be the real atom's.", "search": "The learned potentials PET-MAD-S v1.6.0 and PET-OMat-S v1.0.0 (with D3) and a third one relaxed 470 random, grown and altered starts, and any that split or came within 4.3 Å of its periodic image was dropped. r²SCAN+rVV10 at 450 eV on a 1×1 k-mesh shifted off Γ began to relax 15 of their low structures, and went on with 7, of which 4 had the full settings. A potential also chose some of the relaxations' steps, but every structure here ends on DFT's own forces (at most 0.06 eV/Å, or 0.08 in the other relaxed methods).", "definitions": "A cluster is heaped if an atom sits on top of others, or stands over 1.2 Å above one and clearly further from the slab, so an upright one counts. Any other is called flat, and can be tilted, puckered or even three-dimensional. Either may be a saddle. One under which a bond of the slab has parted counts apart, as reacted. Reactions, alloying and defects weren't searched for. But for their difference, the energies are of the lower of flat and heaped, and a positive binding is a gain.", "known_errors": "This method missed our own marks against measurements. In r²SCAN+rVV10, dimers' binding on metals had a median error of 47% (0.09 eV; always guessing the measured median gives 34%), too strong in 6 of 14, with the right sign in 10 of 11 changes over 0.1 eV. Lone atoms' binding, nearly all on metals, had a median error of 26% (0.53 eV; always guessing the measured median gives 15%), too strong in 21 of 26, with the right sign in 48 of 62 changes over 0.1 eV. Whether the flat cluster of six is the lower gave the observed wetting in 50 of 59 pairs, and wrongly said 'wets' in 9 and 'does not wet' in 0, while guessing that metals alone are wetted gets 50. No nitride, silica or passivated face was among these. A search of twice the effort from another seed, on 25 random pairs of this sort, ended over 0.1 eV lower for 8 of 129 structures and as much higher for 1 (by at most 1.2 eV, or 11% of that one's binding against free atoms). It found 6 forms that the first hadn't, and missed 3. With a denser mesh (and a metal one layer thicker) or a wider sheet, the binding per atom of 12 clusters of four against free atoms moved by at most 0.09 eV (2%). Heaped less flat moved by at most 0.11 eV (10% of its mean size), but for one case whose new search missed the lowest heap, by 2.0 eV.", "energies_eV": {"heaped less flat, for the whole cluster (positive if flat is lower)": {"r²SCAN+rVV10": -0.91, "PBEsol": -1.01, "rev-vdW-DF2": -0.79}, "binding per atom, against lone adatoms": {"r²SCAN+rVV10": 1.99, "PBEsol": 2.06, "rev-vdW-DF2": 1.93}, "binding of the last atom, against a lone adatom": {"r²SCAN+rVV10": 1.39, "PBEsol": 1.44, "rev-vdW-DF2": 1.34}, "binding per atom, against free atoms": {"r²SCAN+rVV10": 2.26, "PBEsol": 2.54, "rev-vdW-DF2": 2.43}, "binding against two clusters, of 3 and 2 atoms": {"r²SCAN+rVV10": 2.32, "PBEsol": 2.43, "rev-vdW-DF2": 2.05}}, "agreement_on_the_sign": {"heaped less flat, for the whole cluster (positive if flat is lower)": "all 3 methods agree", "binding per atom, against lone adatoms": "all 3 methods agree"}, "structures_in_r²SCAN+rVV10": {"surface_cell_ang": [[12.69, 0.0], [6.34, 10.99]], "flat": {"shape": "planar", "raised_atoms": 0, "distances_between_neighbours_ang": [2.67, 2.69, 2.72, 2.74, 2.78], "each_atom's_nearest_in_the_slab_ang": ["S 3.60", "S 3.48", "S 3.53", "S 3.56", "S 3.78"], "heights_over_the_clean_slab's_highest_atom_but_H_ang": [3.21, 3.41, 3.44, 3.39, 3.58], "largest_move_of_a_slab_atom_but_H_ang": 0.02, "bader_charge_e": 0.2, "atoms'_Hirshfeld_moments_muB": [-0.2, 0.2, -0.1, 0.4, 0.5], "moment_of_the_cell_muB": 1.0, "highest_filled_and_lowest_empty_level_on_the_mesh_from_the_vacuum_eV": [-5.54, -5.02], "binding_within_the_cluster_lifted_off_and_frozen_eV": 9.49, "binding_of_that_frozen_cluster_to_the_slab_eV": 0.92, "distance_to_its_periodic_image_ang": 8.4, "atoms_from_its_middle_ang": ["Sb -2.03 1.19 -0.20", "Sb 2.31 0.18 0.00", "Sb 0.97 -2.13 0.04", "Sb 0.44 2.24 -0.01", "Sb -1.69 -1.48 0.17"], "nearest_slab_atoms_ang": ["S 2.97 0.03 -3.42", "S 1.39 -2.71 -3.42", "S 1.38 2.78 -3.40", "S -1.80 2.79 -3.41", "S -3.39 0.03 -3.41", "S -1.79 -2.71 -3.40", "S -0.20 0.03 -3.40"]}, "heaped": {"shape": "three-dimensional", "raised_atoms": 1, "distances_between_neighbours_ang": [2.81, 2.84, 2.84, 2.86, 2.86, 2.88, 2.88], "each_atom's_nearest_in_the_slab_ang": ["S 4.11", "S 3.60", "S 3.92", "S 5.88", "S 3.42"], "heights_over_the_clean_slab's_highest_atom_but_H_ang": [3.81, 3.34, 3.71, 5.8, 3.01], "largest_move_of_a_slab_atom_but_H_ang": 0.01, "bader_charge_e": 0.21, "atoms'_Hirshfeld_moments_muB": [0.0, 0.1, 0.0, 0.1, 0.6], "moment_of_the_cell_muB": 1.0, "highest_filled_and_lowest_empty_level_on_the_mesh_from_the_vacuum_eV": [-4.67, -3.92], "binding_within_the_cluster_lifted_off_and_frozen_eV": 10.57, "binding_of_that_frozen_cluster_to_the_slab_eV": 0.75, "distance_to_its_periodic_image_ang": 8.8, "atoms_from_its_middle_ang": ["Sb -1.21 -1.46 -0.12", "Sb -1.38 1.36 -0.59", "Sb 1.45 1.20 -0.23", "Sb -0.37 0.45 1.87", "Sb 1.51 -1.55 -0.92"], "nearest_slab_atoms_ang": ["S 0.37 -2.69 -3.94", "S 1.96 0.06 -3.94", "S -1.20 0.05 -3.94", "S 3.55 -2.69 -3.93", "S -2.79 2.80 -3.94"]}}, "lone_adatom": {"binding_against_the_free_atom_eV": {"r²SCAN+rVV10": 0.28, "PBEsol": 0.47, "rev-vdW-DF2": 0.5}, "in_r²SCAN+rVV10": {"each_atom's_nearest_in_the_slab_ang": ["S 2.39"], "heights_over_the_clean_slab's_highest_atom_but_H_ang": [2.38], "largest_move_of_a_slab_atom_but_H_ang": 0.04, "bader_charge_e": 0.29, "atoms'_Hirshfeld_moments_muB": [0.9], "moment_of_the_cell_muB": 1.0, "highest_filled_and_lowest_empty_level_on_the_mesh_from_the_vacuum_eV": [-4.85, -4.39]}}, "free_atom's_unpaired_electrons": {"r²SCAN+rVV10": 3.0, "PBEsol": 3.0, "rev-vdW-DF2": 3.0, "HSE06+D3(BJ)": 3.0}, "clean_slab_in_r²SCAN+rVV10": {"band_edges_from_the_vacuum_on_a_3x3_mesh_through_Gamma_eV": [-6.16, -4.39]}, "other_runs": "Those of the lone adatom, the clean slab and the other references are in this pair's record of two atoms, and each smaller cluster's in its own.", "run_times": ["relaxations with a learned potential, and not DFT, 5 runs (53 atoms): 1 to 24 s each on one shared H100.", "search for a cluster's structures on the learned potential PET-MAD-S v1.6.0 (53 atoms): 271 s on 8 vCPUs (AMD EPYC).", "search for a cluster's structures on the learned potential PET-OMat-S v1.0.0 (53 atoms): 402 s on 8 vCPUs (AMD EPYC).", "r²SCAN+rVV10 points of a first look at a cluster, in the DFT code, 7 runs (53 atoms): 103 to 219 s each on 8 vCPUs (AMD EPYC 9755, Intel Xeon).", "r²SCAN+rVV10 points of a first look at a cluster (first steps chosen on PET-MAD-S v1.6.0, corrected to them), in the DFT code, 2 runs (53 atoms): 140 to 168 s each on 8 vCPUs (Intel Xeon).", "r²SCAN+rVV10 points of a first look at a cluster (first steps chosen on PET-OMat-S v1.0.0, corrected to them), in the DFT code, 6 runs (53 atoms): 74 to 364 s each on 8 vCPUs (AMD EPYC, AMD EPYC 9755, Intel Xeon).", "r²SCAN+rVV10 points that relax a cluster (first steps chosen on PET-OMat-S v1.0.0, corrected to them), in the DFT code (53 atoms): 142 s on 8 vCPUs (AMD EPYC 9755).", "r²SCAN+rVV10 points that relax a cluster, in the DFT code, 2 runs (53 atoms): 76 to 248 s each on 8 vCPUs (AMD EPYC 9755).", "r²SCAN+rVV10 points that relax a cluster, with the search for lower states (first steps chosen on PET-OMat-S v1.0.0, corrected to them), in the DFT code (53 atoms): 274 s on 16 vCPUs (Intel Xeon 6975P-C).", "r²SCAN+rVV10 points that relax a cluster, with the search for lower states, in the DFT code, 3 runs (53 atoms): 108 to 277 s each on 16 vCPUs (AMD EPYC, Intel Xeon).", "PBEsol points that relax a cluster, with the search for lower states (first steps chosen on PET-OMat-S v1.0.0, corrected to them), in the DFT code (53 atoms): 91 s on 16 vCPUs (AMD EPYC).", "rev-vdW-DF2 points that relax a cluster, with the search for lower states (first steps chosen on PET-OMat-S v1.0.0, corrected to them), in the DFT code (53 atoms): 129 s on 16 vCPUs (Intel Xeon).", "r²SCAN+rVV10 single points of a cluster lifted off its slab, with the search for lower states, in the DFT code, 2 runs (5 atoms): 88 s each on 8 vCPUs (AMD EPYC 9755).", "PBEsol points that relax a cluster, with the search for lower states, in the DFT code (53 atoms): 101 s on 16 vCPUs (AMD EPYC).", "rev-vdW-DF2 points that relax a cluster, with the search for lower states, in the DFT code (53 atoms): 189 s on 16 vCPUs (AMD EPYC 9755)."]}